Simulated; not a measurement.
{"formula": "Li2ZnSnO4", "space_group": "Pc", "property": "effective masses", "method": {"name": "r²SCAN without spin–orbit coupling or phonons, as the bare bands' conductivity masses, averaged over each edge's carriers at 300 K", "program": "The DFT code and BoltzTraP2 26.3.1", "known_error": "We have no test on bands as narrow as its holes', whose masses depend strongly on the functional, and whose real carriers often hop as small polarons, while in our tests the electrons' masses of 12 semiconductors were 8% off HSE06's."}, "notes": ["A carrier's mass is the harmonic mean over directions.", "The distance to the next band is the least at one k-point, among the states within 0.1 eV of the edge.", "The remaining notes are on the crystal's structure and ground state.", "The gap in r²SCAN is typically 20 to 30% too narrow, by our tests."], "values": {"electron_mass_mₑ": 0.4, "electron_masses_by_direction_mₑ": {"at 5° from a": 0.38, "along b": 0.4, "at 5° from the normal to the ab plane": 0.42}, "electron_density_of_states_mass_mₑ": 0.39, "effective_density_of_conduction_states_at_300_K_per_cm3": 6.2e+18, "conduction_bottom_at": "Γ", "distance_to_the_next_conduction_band_eV": 2.33, "hole_mass_mₑ": 3.3, "hole_masses_by_direction_mₑ": {"along a": 2.9, "normal to the ab plane": 3.3, "along b": 3.7}, "hole_density_of_states_mass_mₑ": 4.5, "effective_density_of_valence_states_at_300_K_per_cm3": 2.4e+20, "valence_top_at": "Γ", "distance_to_the_next_valence_band_eV": 0.0}, "structure": {"cell": {"a": 5.135, "b": 5.642, "c": 8.283, "beta": 128.31}, "sites": [["Li", "2a", 0, 0.1781, 0], ["Li", "2a", 0.2516, 0.3384, 0.7506], ["Zn", "2a", 0.7503, 0.3425, 0.2493], ["Sn", "2a", 0.4991, 0.1589, 0.5007], ["O", "2a", 0.1115, 0.1675, 0.4977], ["O", "2a", 0.3714, 0.3289, 0.2545], ["O", "2a", 0.6194, 0.1702, 0.0016], ["O", "2a", 0.865, 0.3293, 0.7465]], "relaxed_in": "r²SCAN", "starting_structure": "a guess, made by putting other elements into a known structure and scaling its cell"}, "ground_state": {"method": "r²SCAN", "program": "dft", "energy_above_hull_meV_per_atom": 69, "magnetic_order": "none"}, "run_times": {"this_property": ["r²SCAN single point with band energies, 5 runs (16 atoms, 48 k-points): from 12 s (bands at 263 k-points) to 23 s (bands at 320 k-points) on 16 vCPUs (Intel Xeon), summing to 96 s.", "r²SCAN single point with band energies (16 atoms, 48 k-points, bands at 60 k-points): 34 s on 4 vCPUs (Intel Xeon).", "BoltzTraP2, band interpolation and Boltzmann transport (16 atoms, 7 bands, 513 irreducible k-points): 24 s on 4 vCPUs (AMD EPYC).", "Together these used 29 vCPU-minutes."]}}